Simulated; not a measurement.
{"title": "Native point defects in TiSi", "crystal": {"formula": "TiSi", "structure": "FeB type", "space group": "Pnma (62)", "r²SCAN conventional cell's edges in Å, and its angles": [6.506, 3.631, 4.99, 90.0, 90.0, 90.0]}, "method": "Plane-wave PAW DFT in our DFT code, in a periodic cell of 96 sites, at the perfect crystal's lattice at 0 K, with no spin–orbit coupling or zero-point energy. The learned potential PET-MAD proposed the starting structures, and gives none of the values. Structures and vibrations are r²SCAN's, without spin, with 0.25 eV of Gaussian smearing and k-points about 0.21 Å⁻¹ apart. Energies are single points on an interpolated mesh that is three times as fine, extrapolated from 0.15 eV of smearing to none, each with a search for lower electronic and magnetic states at 0.31 Å⁻¹. PBEsol and RPBE take those structures, scaled to their own volumes of the crystal. The smooth cutoff's middle is 360 eV in r²SCAN and 360 eV in the others. Each energy is corrected to zero pressure, by r²SCAN's stress and bulk modulus. The vibrations of 2 higher forms were run separately, in 21 minutes on an H100, and aren't among its listed runs.", "lab_check": "This method missed its lab check. The main method differed from the measured values of 12 energies of vacancies' formation and migration by 12% on average; 5 elements' activation energies of self-diffusion by 3% on average; 5 elements' diffusion coefficients at high temperatures by a factor of 6.9 on average (all too low); 7 tracers' activation energies in compounds by 27% on average (5 too high); and 4 tracers' diffusion coefficients in compounds by a factor of 110 on average (all too low). Those are in Al, Co, Cu, Mo, MoSi2, Ni2Si, Ni3Al, NiAl, TiAl and W, and we found no firm value for Ru, Rh or Ir. Only the compounds' tracers were outside our limits. Compounds were taken as exactly stoichiometric, though a slight excess of one element can move their energies by more than these misses.", "our_tests": "In r²SCAN, in five or six crystals of high symmetry, cells of over twice the size moved 24 single defects' formation energies by 2% on average (0.13 eV at most), and 10 vacancies' barriers by 2% (0.08 eV). One of those cells' 9 searches for an interstitial missed its lowest form, by 0.2 eV. Denser k-points moved such energies by under 1% on average, and prefactors by up to threefold. A second search, on another potential, repeated 20 of 20 defects' barriers, and VASP's single points differed on 13 by under 1% on average (0.04 eV at most). A search can still miss a lower form or route. ", "about": "Defects are dilute and in equilibrium, which a real film may be far from at 400 °C or less. All methods take their entropies from r²SCAN's classical harmonic vibrations, with any under 1.0 THz raised to that, and with an even thermal expansion to first order. Electrons' and spins' entropies are left out. A compound's formation energies are effective ones: the slope of the Arrhenius plot of a defect's number at 300 °C, at a fixed composition, which is about zero for the defect that holds an excess. An excess of either element is held in solution, though a real crystal may shed it as another phase. Lengths are in Å, volumes in Å³, charges in e and moments in μB. Bader charges are rough, and are left out where the program found their basins unstable.", "search": "Each unlike site's vacancy or antisite was shaken, and an extra atom was tried in the holes and as dumbbells. DFT relaxed the lowest few of each. A compound's vacancy may fall lower by taking in an atom of the other element, which isn't sought here.", "supercell": [[6.5063, 0.0, 9.9791], [6.5063, 0.0, -9.9791], [6.5063, 10.8941, 0.0]], "perfect crystal, in r²SCAN": {"Si": {"mean Bader charge": -1.25, "mean Bader volume": 18.8}, "Ti": {"mean Bader charge": 1.25, "mean Bader volume": 10.6}}, "sets of far-apart defects that keep the composition, eV": {"the vacancies of one formula unit": {"r²SCAN": 4.63, "PBEsol": 4.77, "RPBE": 4.19}, "one antisite of each kind": {"r²SCAN": 7.07, "PBEsol": 6.7, "RPBE": 6.42}, "Ti's vacancy and interstitial": {"r²SCAN": 8.43, "PBEsol": 8.21, "RPBE": 7.91}, "Si's vacancy and interstitial": {"r²SCAN": 6.69, "PBEsol": 6.55, "RPBE": 6.12}}, "defects": [{"defect": "Si vacancy", "stoichiometric": {"effective formation energy, eV": {"r²SCAN": 2.31, "PBEsol": 2.38, "RPBE": 2.09}, "log10 of its share of the sites at 400 °C": {"r²SCAN": -16.4, "PBEsol": -16.9, "RPBE": -14.7}}, "0.2 at.% more Si": {"effective formation energy, eV": {"r²SCAN": 4.16, "PBEsol": 4.07, "RPBE": 3.72}, "log10 of its share of the sites at 400 °C": {"r²SCAN": -27.6, "PBEsol": -26.9, "RPBE": -24.3}}, "0.2 at.% more Ti": {"effective formation energy, eV": {"r²SCAN": 0.63, "PBEsol": 0.72, "RPBE": 0.51}, "log10 of its share of the sites at 400 °C": {"r²SCAN": -5.9, "PBEsol": -6.6, "RPBE": -5.0}}, "r²SCAN relaxation volume": -3.4, "in r²SCAN": {"parts": [{"part": "Si vacancy", "neighbours": {"Si": "2 at 2.25", "Ti": "1 at 2.57, 4 at 2.59, 1 at 2.73, 1 at 2.77"}, "neighbours in the perfect cell": {"Si": "2 at 2.39", "Ti": "1 at 2.56, 4 at 2.57, 1 at 2.72, 1 at 2.76"}, "neighbours' mean Bader charges": {"Si": -1.43, "Ti": 1.21}}]}, "structure": {"elements, in order": "Si47Ti48", "positions": [[2.9736, 2.7233, 0.7243], [6.2186, 2.726, 1.7729], [6.8431, 0.9077, -6.7423], [10.0388, 0.9079, -0.7266], [9.5175, 2.6366, -4.3645], [6.219, 2.7263, 6.7662], [6.8005, 0.9078, -1.7752], [10.0348, 0.9079, 4.2663], [9.4683, 2.7219, 0.7169], [12.7322, 2.7156, 1.7825], [6.7407, 0.9079, 3.2287], [3.5405, 0.9079, -0.7167], [9.4664, 2.7208, 5.7108], [6.2159, 2.7205, -3.217], [6.7937, 0.9079, 8.2065], [10.0446, 4.5376, -0.7216], [9.4731, 6.3559, -4.2694], [12.7254, 6.3594, -3.2182], [6.7927, 4.5356, -1.7726], [10.0389, 4.5331, 4.2683], [9.4744, 6.3554, 0.7228], [12.7266, 6.3513, 1.7769], [6.7943, 4.5415, 3.2207], [3.5383, 4.5392, -0.7199], [9.4731, 6.3541, 5.7097], [6.2192, 6.3506, -3.2181], [13.2986, 4.5419, -1.7718], [10.0402, 8.1842, 4.2836], [9.4799, 9.9865, 0.7242], [12.7248, 9.9837, 1.7729], [13.3032, 8.1783, -6.756], [10.0402, 4.5255, -5.6953], [15.9806, 6.3545, 0.723], [6.2204, 6.3585, 1.7768], [13.3035, 4.5311, 3.223], [16.5508, 8.1721, -0.7217], [16.0239, 10.0735, -4.3649], [12.7251, 9.9836, 6.7659], [13.2989, 8.1743, -1.7725], [10.0387, 8.1768, -5.7109], [15.9746, 9.9879, 0.7169], [12.7319, 9.9943, -8.1965], [13.3006, 8.1684, 3.2206], [10.0445, 8.1707, -0.7201], [9.4664, 9.9892, -4.2682], [12.7219, 9.9894, -3.2172], [6.7923, 8.168, -1.7719], [4.3995, 0.9078, 1.8471], [8.6169, 2.736, -6.8452], [5.3716, 2.7436, 4.3515], [1.1556, 0.9079, 0.6473], [10.9157, 0.9078, -3.1248], [8.6265, 2.7285, -1.883], [11.8693, 2.7217, -0.6373], [7.6326, 0.9078, -4.3457], [10.9009, 0.908, 1.8565], [8.6026, 2.7144, 3.1328], [5.3525, 2.7136, -5.631], [7.6449, 0.9078, 0.6448], [4.391, 0.9079, -3.1295], [8.6158, 2.7241, 8.1262], [5.3606, 2.7199, -0.6367], [7.6335, 0.9079, 5.6242], [10.8933, 4.5292, -3.1373], [8.6158, 6.3492, -1.8549], [11.8681, 6.3553, -0.6401], [7.6705, 4.5176, -4.3403], [10.9041, 4.5371, 1.8552], [8.6147, 6.3596, 3.1397], [11.8612, 6.3543, 4.349], [7.6489, 4.5417, 0.6422], [10.9009, 4.5371, 6.8436], [15.122, 6.3606, -1.8548], [5.3618, 6.3546, -0.6402], [7.6464, 4.5399, 5.6295], [10.9041, 8.1735, 1.8653], [8.6166, 9.9731, 3.1335], [11.8774, 9.9665, 4.3513], [7.6521, 8.1767, 0.6471], [4.398, 4.5362, 1.8653], [8.6145, 6.3499, -6.8392], [11.861, 6.3554, -5.63], [14.1585, 4.5333, 0.6473], [10.8935, 8.1805, 6.8417], [15.1328, 9.9812, -1.8833], [18.3754, 9.9881, -0.6376], [14.1771, 8.1929, -4.3403], [10.9041, 8.1726, -8.1239], [15.1088, 9.9955, 3.1328], [11.8587, 9.9962, -5.6312], [14.1552, 8.1682, 0.6423], [10.9008, 8.1726, -3.1355], [8.6157, 9.9858, -1.8529], [11.8669, 9.99, -0.6368], [14.1527, 8.1702, 5.6295]]}}, {"defect": "Ti vacancy", "stoichiometric": {"effective formation energy, eV": {"r²SCAN": 2.31, "PBEsol": 2.38, "RPBE": 2.09}, "log10 of its share of the sites at 400 °C": {"r²SCAN": -16.4, "PBEsol": -16.9, "RPBE": -14.7}}, "0.2 at.% more Si": {"effective formation energy, eV": {"r²SCAN": 0.47, "PBEsol": 0.7, "RPBE": 0.47}, "log10 of its share of the sites at 400 °C": {"r²SCAN": -5.2, "PBEsol": -6.9, "RPBE": -5.2}}, "0.2 at.% more Ti": {"effective formation energy, eV": {"r²SCAN": 4.0, "PBEsol": 4.05, "RPBE": 3.68}, "log10 of its share of the sites at 400 °C": {"r²SCAN": -26.9, "PBEsol": -27.2, "RPBE": -24.5}}, "r²SCAN relaxation volume": -2.0, "in r²SCAN": {"parts": [{"part": "Ti vacancy", "neighbours": {"Si": "4 at 2.46, 1 at 2.49, 1 at 2.70, 1 at 2.73", "Ti": "2 at 3.22"}, "neighbours in the perfect cell": {"Si": "1 at 2.56, 4 at 2.57, 1 at 2.72, 1 at 2.76", "Ti": "2 at 3.19"}, "neighbours' mean Bader charges": {"Si": -1.02, "Ti": 1.26}}]}, "structure": {"elements, in order": "Si48Ti47", "positions": [[3.5735, 0.9078, 4.1993], [3.0622, 2.6626, 0.7789], [6.1147, 2.6701, 1.7895], [6.7878, 0.9079, -6.7674], [10.0443, 0.9079, -0.7148], [9.4824, 2.7022, -4.2742], [6.2275, 2.721, 6.7695], [6.7905, 0.9079, -1.7612], [10.051, 0.9079, 4.2677], [9.4699, 2.7232, 0.7244], [12.7244, 2.7242, 1.7723], [6.7544, 0.9078, 3.2237], [3.5702, 0.9079, -0.7153], [9.4732, 2.7247, 5.711], [6.2224, 2.7205, -3.2187], [6.7983, 0.9079, 8.2107], [10.0446, 4.5372, -0.7207], [9.4743, 6.3521, -4.2699], [12.7267, 6.3572, -3.2207], [6.7951, 4.54, -1.7764], [10.046, 4.5392, 4.2679], [9.4643, 6.3508, 0.7187], [12.7378, 6.3505, 1.7637], [6.7919, 4.5242, 3.1839], [3.518, 4.5246, -0.7003], [9.4743, 6.3578, 5.7092], [6.2204, 6.3526, -3.2206], [13.3017, 4.5428, -1.7731], [10.0451, 8.1747, 4.2613], [9.5685, 10.0473, 0.7788], [12.6211, 10.0397, 1.7894], [13.2937, 8.1672, -6.7668], [10.045, 4.5351, -5.7178], [15.9706, 6.3591, 0.7187], [6.2316, 6.3594, 1.7637], [13.2937, 4.5426, 3.2122], [16.5509, 8.1727, -0.7208], [15.9887, 10.0076, -4.2742], [12.7338, 9.9888, 6.7696], [13.3013, 8.1699, -1.7763], [10.046, 8.1706, -5.7113], [15.9762, 9.9866, 0.7244], [12.7244, 9.9856, -8.2067], [13.2982, 8.1856, 3.1839], [10.0242, 8.1853, -0.7002], [9.4733, 9.9851, -4.268], [12.7286, 9.9894, -3.2187], [6.7954, 8.1671, -1.7731], [8.5858, 2.7279, -6.8277], [5.3743, 2.7421, 4.3744], [1.1414, 0.9079, 0.6358], [10.9005, 0.9078, -3.1263], [8.6144, 2.7204, -1.853], [11.8707, 2.722, -0.6405], [7.6546, 0.9079, -4.347], [10.9002, 0.9078, 1.8547], [8.6207, 2.7174, 3.1338], [5.3634, 2.7272, -5.6294], [7.657, 0.9079, 0.6471], [4.3975, 0.9079, -3.1399], [8.6148, 2.7148, 8.1282], [5.3654, 2.7434, -0.6619], [7.656, 0.9078, 5.6254], [10.9044, 4.5339, -3.1389], [8.6159, 6.3527, -1.8553], [11.8607, 6.3639, -0.6421], [7.658, 4.5306, -4.358], [10.9038, 4.5395, 1.8542], [8.613, 6.3579, 3.1355], [11.8697, 6.3661, 4.3433], [7.6466, 4.5256, 0.6433], [10.8996, 4.5373, 6.8534], [15.1222, 6.3572, -1.8553], [5.3545, 6.346, -0.6421], [7.6443, 4.5379, 5.6177], [10.9075, 8.1513, 1.8543], [8.5858, 9.9818, 3.1513], [11.8806, 9.9677, 4.3744], [7.6624, 8.1857, 0.6345], [4.4013, 4.5586, 1.8542], [8.613, 6.3519, -6.8436], [11.8697, 6.3437, -5.6358], [14.1687, 4.5241, 0.6345], [10.9044, 8.1759, 6.8402], [15.1207, 9.9895, -1.853], [18.377, 9.9878, -0.6405], [14.1642, 8.1792, -4.358], [10.9038, 8.1703, -8.1249], [15.127, 9.9925, 3.1338], [11.8697, 9.9827, -5.6293], [14.1529, 8.1842, 0.6433], [10.8997, 8.1725, -3.1257], [8.6148, 9.9951, -1.8508], [11.8718, 9.9666, -0.6619], [14.1506, 8.1719, 5.6177]]}}, {"defect": "Si on Ti's site", "stoichiometric": {"effective formation energy, eV": {"r²SCAN": 3.7, "PBEsol": 3.36, "RPBE": 3.25}, "log10 of its share of the sites at 400 °C": {"r²SCAN": -25.2, "PBEsol": -22.7, "RPBE": -21.8}}, "0.2 at.% more Si": {"effective formation energy, eV": {"r²SCAN": 0.0, "PBEsol": 0.0, "RPBE": 0.0}, "log10 of its share of the sites at 400 °C": {"r²SCAN": -2.7, "PBEsol": -2.7, "RPBE": -2.7}}, "0.2 at.% more Ti": {"effective formation energy, eV": {"r²SCAN": 7.07, "PBEsol": 6.7, "RPBE": 6.42}, "log10 of its share of the sites at 400 °C": {"r²SCAN": -46.1, "PBEsol": -43.3, "RPBE": -41.2}}, "r²SCAN relaxation volume": 2.3, "in r²SCAN": {"parts": [{"part": "Si on Ti's site", "neighbours": {"Si": "1 at 2.28, 2 at 2.53, 2 at 2.82, 1 at 2.97, 1 at 3.01", "Ti": "2 at 2.74, 2 at 3.05"}, "Bader charge": -0.11, "Bader volume": 15.9}]}, "structure": {"elements, in order": "Si49Ti47", "positions": [[3.4585, 0.9078, 4.4645], [3.0581, 2.7168, 0.7478], [6.1332, 2.6812, 1.7604], [6.7797, 0.9079, -6.7532], [10.0417, 0.9078, -0.6999], [9.4485, 2.7655, -4.2207], [6.2114, 2.7202, 6.7516], [6.7814, 0.9078, -1.7498], [10.0527, 0.9079, 4.2641], [9.4765, 2.7274, 0.7336], [12.7395, 2.7196, 1.7738], [6.7979, 0.9077, 3.2091], [3.5622, 0.9078, -0.7325], [9.4699, 2.7213, 5.7112], [6.2185, 2.7282, -3.2104], [6.7978, 0.9078, 8.205], [10.0486, 4.5315, -0.7219], [9.4747, 6.3599, -4.2743], [12.7258, 6.3493, -3.2217], [6.7911, 4.5495, -1.7774], [10.0481, 4.5343, 4.2646], [9.4624, 6.34, 0.7138], [12.7535, 6.3395, 1.7653], [6.7771, 4.521, 3.1879], [3.5268, 4.5572, -0.7278], [9.4747, 6.3499, 5.7047], [6.2195, 6.3605, -3.2217], [13.3049, 4.535, -1.7781], [10.0447, 8.1678, 4.2561], [9.5647, 9.9932, 0.7479], [12.6396, 10.0285, 1.7604], [13.3138, 8.1766, -6.7666], [10.0447, 4.542, -5.7228], [15.9687, 6.3698, 0.7137], [6.2473, 6.3704, 1.7652], [13.3138, 4.5332, 3.2124], [16.5549, 8.1782, -0.722], [15.9549, 9.9443, -4.2208], [12.7177, 9.9895, 6.7517], [13.2975, 8.1602, -1.7773], [10.0482, 8.1754, -5.7145], [15.9828, 9.9823, 0.7336], [12.7395, 9.9902, -8.2053], [13.2834, 8.1887, 3.1879], [10.0331, 8.1526, -0.7278], [9.47, 9.9884, -4.2679], [12.7248, 9.9816, -3.2104], [6.7986, 8.1748, -1.778], [3.9912, 0.9084, 2.2432], [8.633, 2.6967, -6.8348], [5.3214, 2.6976, 4.3216], [1.1557, 0.9078, 0.6425], [10.886, 0.9078, -3.0994], [8.6013, 2.7226, -1.8291], [11.8756, 2.7188, -0.6377], [7.6359, 0.9078, -4.3234], [10.9082, 0.9078, 1.8555], [8.6141, 2.7221, 3.1323], [5.367, 2.7281, -5.624], [7.679, 0.9078, 0.6472], [4.3948, 0.9078, -3.1372], [8.618, 2.714, 8.1303], [5.3594, 2.7616, -0.6665], [7.6438, 0.9078, 5.613], [10.9067, 4.5493, -3.135], [8.614, 6.3459, -1.8642], [11.8665, 6.3512, -0.641], [7.6438, 4.5561, -4.3522], [10.9141, 4.5397, 1.854], [8.6165, 6.3463, 3.1331], [11.8726, 6.3573, 4.3397], [7.6508, 4.5345, 0.6406], [10.9033, 4.5388, 6.8424], [15.1203, 6.3638, -1.8642], [5.3602, 6.3586, -0.641], [7.6456, 4.5332, 5.6147], [10.9159, 8.1065, 1.8384], [8.6331, 10.0133, 3.1442], [11.8278, 10.0121, 4.3217], [7.6757, 8.19, 0.6374], [4.4095, 4.6033, 1.8385], [8.6165, 6.3635, -6.846], [11.8727, 6.3525, -5.6394], [14.1819, 4.52, 0.6374], [10.9067, 8.1605, 6.844], [15.1076, 9.9872, -1.8291], [18.3819, 9.9909, -0.6376], [14.1501, 8.1537, -4.3522], [10.9141, 8.1701, -8.1251], [15.1205, 9.9876, 3.1324], [11.8733, 9.9817, -5.624], [14.1572, 8.1752, 0.6406], [10.9033, 8.171, -3.1366], [8.618, 9.9957, -1.8488], [11.8657, 9.9481, -0.6666], [14.1519, 8.1765, 5.6147]]}}, {"defect": "Ti on Si's site", "stoichiometric": {"effective formation energy, eV": {"r²SCAN": 3.37, "PBEsol": 3.33, "RPBE": 3.18}, "log10 of its share of the sites at 400 °C": {"r²SCAN": -23.6, "PBEsol": -23.3, "RPBE": -22.1}}, "0.2 at.% more Si": {"effective formation energy, eV": {"r²SCAN": 7.07, "PBEsol": 6.7, "RPBE": 6.42}, "log10 of its share of the sites at 400 °C": {"r²SCAN": -46.1, "PBEsol": -43.3, "RPBE": -41.2}}, "0.2 at.% more Ti": {"effective formation energy, eV": {"r²SCAN": 0.0, "PBEsol": 0.0, "RPBE": 0.0}, "log10 of its share of the sites at 400 °C": {"r²SCAN": -2.7, "PBEsol": -2.7, "RPBE": -2.7}}, "r²SCAN relaxation volume": 7.7, "in r²SCAN": {"parts": [{"part": "Ti on Si's site", "neighbours": {"Si": "2 at 2.49, 1 at 3.11", "Ti": "1 at 2.58, 2 at 2.63, 2 at 2.65, 1 at 2.83, 1 at 2.93"}, "Bader charge": 0.44, "Bader volume": 13.9, "moment": 0.8}]}, "structure": {"elements, in order": "Si47Ti49", "positions": [[2.965, 2.7296, 0.6979], [6.2379, 2.7516, 1.7747], [6.8716, 0.9079, -6.7315], [10.0324, 0.9078, -0.7114], [9.5073, 2.7249, -4.2913], [6.2064, 2.7314, 6.793], [6.8035, 0.9078, -1.7695], [10.0343, 0.9079, 4.2634], [9.4628, 2.721, 0.7328], [12.7321, 2.708, 1.7892], [6.6626, 0.9079, 3.2481], [3.5172, 0.9079, -0.7704], [9.4648, 2.7142, 5.7091], [6.2326, 2.7235, -3.2213], [6.7919, 0.9078, 8.2131], [10.0451, 4.539, -0.7117], [9.4715, 6.3796, -4.2683], [12.7261, 6.3587, -3.2165], [6.7894, 4.5388, -1.7747], [10.037, 4.5181, 4.2619], [9.4773, 6.356, 0.7214], [12.7234, 6.3453, 1.7666], [6.8118, 4.5723, 3.203], [3.5386, 4.5421, -0.7297], [9.4716, 6.3302, 5.7108], [6.2199, 6.3511, -3.2165], [13.2946, 4.5477, -1.764], [10.034, 8.1355, 4.2859], [9.4713, 9.9803, 0.6979], [12.7442, 9.9582, 1.7746], [13.2915, 8.1668, -6.7599], [10.0341, 4.5743, -5.6932], [15.9836, 6.3539, 0.7214], [6.2172, 6.3646, 1.7666], [13.2916, 4.543, 3.2191], [16.5514, 8.1708, -0.7118], [16.0136, 9.9849, -4.2912], [12.7127, 9.9785, 6.793], [13.2956, 8.171, -1.7746], [10.037, 8.1917, -5.7172], [15.969, 9.9888, 0.7328], [12.7321, 10.0018, -8.1898], [13.3181, 8.1375, 3.2029], [10.0448, 8.1677, -0.7297], [9.4648, 9.9956, -4.27], [12.7389, 9.9863, -3.2212], [6.7883, 8.1621, -1.764], [4.4594, 0.908, 1.6663], [8.6066, 2.8003, -6.8484], [5.4041, 2.8714, 4.3911], [1.157, 0.9079, 0.6398], [10.8826, 0.9079, -3.1201], [8.6169, 2.7354, -1.8511], [11.867, 2.7236, -0.6236], [7.6801, 0.9078, -4.3288], [10.8989, 0.9079, 1.8617], [8.5812, 2.6993, 3.1434], [5.3644, 2.7083, -5.6318], [7.6395, 0.9079, 0.6594], [4.4126, 0.9078, -3.1503], [8.6062, 2.7344, 8.1147], [5.3569, 2.7186, -0.6416], [7.6211, 0.9078, 5.6319], [10.8952, 4.5663, -3.1206], [8.6144, 6.3518, -1.8532], [11.8644, 6.3577, -0.64], [7.6575, 4.5527, -4.3451], [10.905, 4.5327, 1.8569], [8.62, 6.3529, 3.1329], [11.8604, 6.3409, 4.3503], [7.6536, 4.5515, 0.6303], [10.9081, 4.5273, 6.8387], [15.1207, 6.358, -1.8532], [5.3582, 6.352, -0.64], [7.6416, 4.5351, 5.6272], [10.9061, 8.1641, 1.8585], [8.6064, 9.9094, 3.1306], [11.9105, 9.8383, 4.3912], [7.6486, 8.17, 0.6417], [4.3999, 4.5459, 1.8584], [8.6201, 6.3568, -6.8462], [11.8604, 6.3689, -5.6287], [14.1549, 4.5399, 0.6417], [10.8951, 8.1435, 6.8584], [15.1231, 9.9744, -1.8511], [18.3733, 9.9862, -0.6236], [14.1638, 8.1571, -4.345], [10.905, 8.1771, -8.1221], [15.0874, 10.0105, 3.1434], [11.8707, 10.0016, -5.6318], [14.1598, 8.1584, 0.6303], [10.908, 8.1825, -3.1403], [8.6062, 9.9754, -1.8644], [11.8632, 9.9911, -0.6416], [14.1478, 8.1748, 5.6271], [3.6729, 0.9079, 4.1192]]}}, {"defect": "Si interstitial", "stoichiometric": {"effective formation energy, eV": {"r²SCAN": 4.38, "PBEsol": 4.16, "RPBE": 4.02}, "log10 of its share of the sites at 400 °C": {"r²SCAN": -30.6, "PBEsol": -29.0, "RPBE": -28.0}}, "0.2 at.% more Si": {"effective formation energy, eV": {"r²SCAN": 2.53, "PBEsol": 2.48, "RPBE": 2.4}, "log10 of its share of the sites at 400 °C": {"r²SCAN": -19.4, "PBEsol": -19.1, "RPBE": -18.5}}, "0.2 at.% more Ti": {"effective formation energy, eV": {"r²SCAN": 6.06, "PBEsol": 5.83, "RPBE": 5.61}, "log10 of its share of the sites at 400 °C": {"r²SCAN": -41.1, "PBEsol": -39.3, "RPBE": -37.7}}, "r²SCAN relaxation volume": 17.5, "in r²SCAN": {"parts": [{"part": "Si interstitial", "neighbours": {"Ti": "2 at 2.32, 2 at 2.34", "Si": "1 at 2.37, 1 at 2.38, 2 at 2.42"}, "Bader charge": -1.0, "Bader volume": 14.7}]}, "structure": {"elements, in order": "Si49Ti48", "positions": [[3.4829, 0.9078, 4.3817], [2.8946, 2.775, 0.7176], [6.2084, 2.7209, 1.7852], [6.7861, 0.9079, -6.7568], [10.136, 0.9079, -0.7213], [9.4586, 2.7429, -4.233], [6.2232, 2.7239, 6.7542], [6.8028, 0.9079, -1.7793], [10.0485, 0.9078, 4.2688], [9.5652, 2.7704, 0.7169], [12.7307, 2.7325, 1.7814], [6.7898, 0.9079, 3.2352], [3.4955, 0.9076, -0.7213], [9.4843, 2.7235, 5.7078], [6.2206, 2.743, -3.2133], [6.8064, 0.9078, 8.1986], [10.0677, 4.5529, -0.7348], [9.4746, 6.3544, -4.2756], [12.7294, 6.3459, -3.2341], [6.8465, 4.5768, -1.804], [10.0454, 4.5386, 4.2638], [9.4572, 6.3352, 0.7339], [12.7241, 6.3809, 1.7761], [6.7904, 4.5379, 3.2279], [3.4524, 4.6056, -0.7231], [9.4746, 6.3555, 5.7035], [6.2231, 6.3638, -3.2341], [13.3062, 4.5471, -1.7877], [10.0402, 8.1717, 4.2666], [9.4009, 9.9348, 0.7177], [12.7148, 9.989, 1.7852], [13.2893, 8.1565, -6.7663], [10.0403, 4.5381, -5.7124], [15.9635, 6.3746, 0.7339], [6.2178, 6.329, 1.7762], [13.2893, 4.5533, 3.2127], [16.574, 8.1569, -0.7348], [15.9649, 9.9669, -4.233], [12.7294, 9.9859, 6.7542], [13.3527, 8.1329, -1.8041], [10.0454, 8.1711, -5.7154], [16.0715, 9.9394, 0.7169], [12.7307, 9.9775, -8.1976], [13.2967, 8.1719, 3.2279], [9.9586, 8.1042, -0.723], [9.4843, 9.9862, -4.2713], [12.727, 9.9668, -3.2133], [6.7998, 8.1626, -1.7877], [5.6523, 0.9078, 0.2889], [4.1201, 0.9082, 2.0275], [8.5907, 2.732, -6.8196], [5.3419, 2.7068, 4.3383], [1.132, 0.9079, 0.6346], [10.9127, 0.9079, -3.1285], [8.6455, 2.7127, -1.8329], [11.9085, 2.7447, -0.6425], [7.6361, 0.9079, -4.3359], [10.9201, 0.9079, 1.8619], [8.6151, 2.717, 3.1098], [5.3623, 2.7268, -5.6278], [7.9429, 0.9077, 0.6487], [4.4075, 0.9078, -3.1281], [8.6188, 2.7306, 8.1169], [5.2984, 2.9988, -0.6958], [7.6598, 0.9078, 5.6339], [10.9128, 4.5463, -3.1408], [8.6197, 6.3396, -1.8746], [11.8694, 6.3647, -0.6457], [7.6485, 4.5499, -4.3641], [10.9206, 4.5701, 1.8601], [8.6089, 6.3512, 3.1389], [11.8607, 6.3602, 4.3452], [7.6656, 4.5314, 0.6357], [10.9047, 4.5534, 6.8514], [15.126, 6.3702, -1.8747], [5.3631, 6.345, -0.6457], [7.6573, 4.5358, 5.628], [10.8802, 8.1688, 1.8519], [8.5906, 9.9777, 3.1595], [11.8482, 10.003, 4.3382], [7.6161, 8.1347, 0.6389], [4.3739, 4.5412, 1.8519], [8.609, 6.3586, -6.8403], [11.8607, 6.3496, -5.6339], [14.1224, 4.5752, 0.6389], [10.9128, 8.1635, 6.8382], [15.1517, 9.9973, -1.8328], [18.4147, 9.965, -0.6425], [14.1547, 8.1599, -4.3642], [10.9207, 8.1397, -8.119], [15.1213, 9.9927, 3.1097], [11.8685, 9.983, -5.6278], [14.1718, 8.1785, 0.6357], [10.9047, 8.1564, -3.1276], [8.6187, 9.9788, -1.8622], [11.8046, 9.711, -0.6959], [14.1635, 8.174, 5.628]]}}, {"defect": "Ti on Si's site and Si interstitial, which the Ti interstitial can turn into", "stoichiometric": {"effective formation energy, eV": {"r²SCAN": 6.0, "PBEsol": 5.78, "RPBE": 5.52}, "log10 of its share of the sites at 400 °C": {"r²SCAN": -41.6, "PBEsol": -40.0, "RPBE": -38.0}}, "0.2 at.% more Si": {"effective formation energy, eV": {"r²SCAN": 7.85, "PBEsol": 7.47, "RPBE": 7.15}, "log10 of its share of the sites at 400 °C": {"r²SCAN": -52.8, "PBEsol": -49.9, "RPBE": -47.6}}, "0.2 at.% more Ti": {"effective formation energy, eV": {"r²SCAN": 4.31, "PBEsol": 4.12, "RPBE": 3.94}, "log10 of its share of the sites at 400 °C": {"r²SCAN": -31.1, "PBEsol": -29.6, "RPBE": -28.3}}, "r²SCAN relaxation volume": 24.9, "in r²SCAN": {"parts": [{"part": "Ti on Si's site", "neighbours": {"Si": "1 at 2.34, 2 at 2.52, 1 at 2.77", "Ti": "2 at 2.51, 1 at 2.66, 1 at 2.71"}, "Bader charge": 0.81, "Bader volume": 11.6, "moment": 0.44}, {"part": "Si interstitial", "neighbours": {"Ti": "2 at 2.28, 1 at 2.34, 1 at 2.40, 1 at 2.46", "Si": "1 at 2.30, 2 at 2.71"}, "Bader charge": -1.27, "Bader volume": 16.9}], "the parts' distances from each other, from an antisite's lattice site": [1.98]}, "structure": {"elements, in order": "Si48Ti49", "positions": [[2.9669, 2.7405, 0.7017], [6.282, 2.7873, 1.7863], [6.7262, 0.9079, -6.7565], [10.0248, 0.9079, -0.6919], [9.5528, 2.7308, -4.3162], [6.2047, 2.7422, 6.7997], [6.8174, 0.9079, -1.7748], [10.04, 0.9079, 4.2653], [9.4574, 2.7277, 0.7312], [12.6852, 2.7693, 1.7801], [6.6846, 0.9079, 3.2714], [3.5312, 0.9079, -0.7867], [9.4579, 2.7099, 5.7164], [6.2627, 2.7102, -3.2352], [6.7734, 0.9079, 8.1846], [10.0409, 4.5454, -0.7085], [9.4766, 6.3947, -4.2437], [12.7376, 6.3669, -3.2125], [6.8019, 4.5326, -1.7846], [10.0296, 4.5229, 4.2722], [9.4772, 6.3693, 0.7126], [12.7081, 6.3581, 1.736], [6.8588, 4.6116, 3.1861], [3.5431, 4.5399, -0.7402], [9.4766, 6.3152, 5.7354], [6.2314, 6.3431, -3.2125], [13.2999, 4.5526, -1.7592], [10.0857, 8.0816, 4.3212], [9.4732, 9.9695, 0.7017], [12.7884, 9.9227, 1.7863], [13.1988, 8.0953, -6.7622], [10.0857, 4.6284, -5.6579], [15.9834, 6.3406, 0.7126], [6.2018, 6.3519, 1.736], [13.1988, 4.6147, 3.2169], [16.5472, 8.1645, -0.7085], [16.059, 9.9791, -4.3161], [12.711, 9.9677, 6.7997], [13.3081, 8.1773, -1.7846], [10.0296, 8.187, -5.7068], [15.9636, 9.9822, 0.7312], [12.6852, 9.9406, -8.199], [13.3651, 8.0984, 3.1861], [10.0494, 8.17, -0.7401], [9.4579, 10.0, -4.2627], [12.769, 9.9997, -3.2352], [6.7937, 8.1574, -1.7592], [2.4399, 0.9079, 2.6227], [4.6186, 0.9079, 1.6146], [8.5568, 3.0933, -6.8186], [5.4901, 2.9962, 4.406], [1.0684, 0.9079, 0.5851], [10.8769, 0.9079, -3.0671], [8.6308, 2.7356, -1.8632], [11.8552, 2.7338, -0.6325], [7.7261, 0.9079, -4.3937], [10.9079, 0.9079, 1.8614], [8.5957, 2.711, 3.1469], [5.3606, 2.7371, -5.6284], [7.6306, 0.9079, 0.6646], [4.4239, 0.9079, -3.157], [8.6006, 2.731, 8.1293], [5.3687, 2.7268, -0.6439], [7.5945, 0.9079, 5.6259], [10.9044, 4.5852, -3.0984], [8.6147, 6.3524, -1.8472], [11.8598, 6.3645, -0.6578], [7.6723, 4.5531, -4.3621], [10.8702, 4.5602, 1.8572], [8.629, 6.3679, 3.1332], [11.8663, 6.3464, 4.3661], [7.6622, 4.5695, 0.614], [10.9227, 4.5143, 6.8371], [15.121, 6.3575, -1.8473], [5.3535, 6.3454, -0.6578], [7.6475, 4.5434, 5.6332], [10.9166, 8.154, 1.8648], [8.5568, 9.6167, 3.1605], [11.9964, 9.7138, 4.4061], [7.638, 8.1629, 0.6398], [4.4103, 4.556, 1.8648], [8.629, 6.342, -6.8459], [11.8663, 6.3636, -5.613], [14.1442, 4.547, 0.6398], [10.9044, 8.1247, 6.8807], [15.1371, 9.9743, -1.8632], [18.3615, 9.9761, -0.6325], [14.1785, 8.1568, -4.3621], [10.8702, 8.1498, -8.1219], [15.102, 9.999, 3.1469], [11.8668, 9.9728, -5.6284], [14.1684, 8.1404, 0.614], [10.9227, 8.1956, -3.142], [8.6006, 9.9789, -1.8498], [11.8749, 9.9831, -0.6439], [14.1538, 8.1665, 5.6331], [4.0963, 0.9078, 4.2706]]}}, {"defect": "Ti interstitial", "stoichiometric": {"effective formation energy, eV": {"r²SCAN": 6.12, "PBEsol": 5.83, "RPBE": 5.81}, "log10 of its share of the sites at 400 °C": {"r²SCAN": -42.8, "PBEsol": -40.6, "RPBE": -40.5}}, "0.2 at.% more Si": {"effective formation energy, eV": {"r²SCAN": 7.97, "PBEsol": 7.51, "RPBE": 7.44}, "log10 of its share of the sites at 400 °C": {"r²SCAN": -54.0, "PBEsol": -50.6, "RPBE": -50.1}}, "0.2 at.% more Ti": {"effective formation energy, eV": {"r²SCAN": 4.43, "PBEsol": 4.16, "RPBE": 4.23}, "log10 of its share of the sites at 400 °C": {"r²SCAN": -32.4, "PBEsol": -30.3, "RPBE": -30.8}}, "r²SCAN relaxation volume": 22.0, "in r²SCAN": {"parts": [{"part": "Ti interstitial", "neighbours": {"Ti": "1 at 1.93, 1 at 2.40, 1 at 2.68", "Si": "1 at 2.26, 2 at 2.56, 1 at 2.59, 1 at 2.68"}, "Bader charge": 0.53, "Bader volume": 10.6}], "dumbbell": "Ti and Ti share Ti's site, 1.93 Å apart.", "other atoms far off any site, with that distance": [["Ti", 0.82]]}}, {"defect": "Ti on Si's site and Si interstitial, which the Ti interstitial can turn into", "stoichiometric": {"effective formation energy, eV": {"r²SCAN": 6.19, "PBEsol": 5.99, "RPBE": 5.73}, "log10 of its share of the sites at 400 °C": {"r²SCAN": -43.3, "PBEsol": -41.9, "RPBE": -39.9}}, "0.2 at.% more Si": {"effective formation energy, eV": {"r²SCAN": 8.04, "PBEsol": 7.68, "RPBE": 7.35}, "log10 of its share of the sites at 400 °C": {"r²SCAN": -54.6, "PBEsol": -51.9, "RPBE": -49.4}}, "0.2 at.% more Ti": {"effective formation energy, eV": {"r²SCAN": 4.5, "PBEsol": 4.33, "RPBE": 4.14}, "log10 of its share of the sites at 400 °C": {"r²SCAN": -32.9, "PBEsol": -31.6, "RPBE": -30.2}}, "r²SCAN relaxation volume": 24.2, "in r²SCAN": {"parts": [{"part": "Ti on Si's site", "neighbours": {"Si": "1 at 2.41, 2 at 2.53", "Ti": "1 at 2.57, 2 at 2.61, 2 at 2.79, 1 at 2.88, 1 at 3.08"}, "Bader charge": 0.6, "Bader volume": 12.8, "moment": 0.36}, {"part": "Si interstitial", "neighbours": {"Ti": "1 at 2.32, 3 at 2.35, 1 at 2.41", "Si": "1 at 2.35, 2 at 2.42"}, "Bader charge": -1.15, "Bader volume": 15.3}], "the parts' distances from each other, from an antisite's lattice site": [2.3]}}], "doubts": ["Some of these results are doubtful; see the notes after them."], "notes_on_the_results": {"doubts": ["The search found other magnetic states, lower by up to 0.08 eV in r²SCAN. Their energies are used, but their structures weren't relaxed again. r²SCAN tends to overstate metals' magnetism."]}, "run_times": ["r²SCAN relaxation of the crystal, and its stresses in each functional, in our DFT code (8 atoms): 76 s on 16 vCPUs (AMD EPYC).", "r²SCAN relaxation in our DFT code (96 atoms): 12 s on 16 vCPUs (AMD EPYC).", "r²SCAN single point, with a search for lower electronic states, in our DFT code (96 atoms): 19 s on one H100.", "PBEsol single point, with a search for lower electronic states, in our DFT code, 9 runs (95 to 97 atoms): 12 to 19 s each on one H200.", "RPBE single point, with a search for lower electronic states, in our DFT code, 9 runs (95 to 97 atoms): 12 to 19 s each on one H200.", "r²SCAN vibrations in our DFT code, 8 runs (95 to 97 atoms): 20 to 352 s each on one H200.", "search for forms on a learned potential, 6 runs (95 to 97 atoms): 28 to 203 s each on 16 vCPUs (AMD EPYC).", "r²SCAN single points on proposed structures in our DFT code, 6 runs (95 to 97 atoms): 7 to 17 s each on one H200.", "r²SCAN relaxation in our DFT code, 9 runs (95 to 97 atoms): 9 to 14 s each on one H200.", "r²SCAN single point, with a search for lower electronic states, in our DFT code, 8 runs (95 to 97 atoms): 20 to 34 s each on one H200."]}